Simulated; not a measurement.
{"reaction": "RhCl(PF3)2 + Zn(C2H5)2 → Rh(C2H5)(PF3)2 + Zn(C2H5)Cl", "what": "Exchange of ligands in the gas: Cl on Rh changes places with C2H5 on the Zn of Zn(C2H5)2.", "about": "One reaction of two uncharged molecules in the gas. The first is a precursor for atomic layer or chemical vapour deposition, a fragment of one or the product of its earlier exchanges, and the other a co-reactant, etchant, by-product or radical that it may meet. Such reactions run where doses overlap, and are only analogues of those on a surface. The reaction was listed by rule, so the same pair may react faster in another way, and its molecules may never have been made. Each is taken as a monomer, though some, such as BH3 and many of Al's, dimerise. Formulas show which atoms are joined, and no multiple bonds.", "method": {"program": "PySCF 2.15.1, in Gaussian basis sets with density fitting. Elements beyond Kr have scalar-relativistic core potentials, and lighter ones no relativity.", "search": "The learned potential OrbMol-v2 searched each molecule's shapes, conformers and spins. It sought the path from random guesses with the bonds half made, and by drawing the free molecules together, and followed each saddle down on both sides. Isomers of one complex are taken to interconvert freely.", "structures": "The lowest few forms of each molecule and the lowest path's saddles were relaxed in ωB97X-D3(BJ), in def2-TZVP with def2-SVP on C and H. So were that path's intermediates, and the reactants' complex and the deepest one where the potential binds them by over 34 kJ/mol, in one whole spin. That functional also gave the harmonic vibrations (by finite differences), the dipoles, the Mayer bond orders and the Hirshfeld charges, whose free atoms are spherical, spin-restricted Hartree–Fock ones.", "energies": "Single points on those structures in def2-TZVPD, with no counterpoise correction. ωB97M-V is the main method, and each molecule has the spin that is lowest in it. Open shells are unrestricted, and so is a singlet saddle, pair's complex or molecule with a partly filled d shell, where ωB97X-D3(BJ) finds that lower. Those states were tested for stability only in that functional, from which the others start. The d⁰ molecules of Cr, Ru and Os were tested too, unless a doubt says otherwise, but are taken as open shells only where all four functionals prefer that by 8 kJ/mol or more, since exact exchange favours it. Other singlet molecules are restricted and untested. r²SCAN has no exact exchange, and usually puts barriers too low. Spin–orbit coupling is left out, but for the levels of free O, OH and halogen atoms, which are from separate first-order PBE0 runs in our DFT code.", "thermal_terms": "Ideal gases at 1 bar, of rigid rotors with unscaled harmonic vibrations, each in one conformer. The entropy of modes under about 100 cm⁻¹ is damped by Grimme's formula. All the methods share these terms.", "rates": "Transition-state theory from the free reactants over each saddle, with Eckart's tunnelling. That is in series with their meeting, as hard spheres 5 Å across, and with the products' parting, by detailed balance with such a meeting (or for a single product, with its falling apart at kT/h). They're forward rates, in the limit of high pressure, with any complex in a steady state. An error of 10 kJ/mol changes one eightfold at 300 °C. The shared entropies' error can be tenfold too, and isn't in the spread."}, "known_errors": ["Against measurements on small molecules, ωB97M-V missed three of our five marks. Its reaction enthalpies are off by 7 kJ/mol on average (8%) in 27 cases with no transition metal, which passed, and by 20 (24%) in 14 with one, which missed. Its 16 rates of abstraction are off threefold on average, which passed. Its 12 other rates are off twentyfold, and their changes between like cases by 106%, which missed. The worst are its only two of transition metals: Ti(NMe2)4 with NH3 is ten million times too slow, for no known reason, and Fe(CO)4 with H2, which changes spin, 20,000 times too fast. Its 20 activation energies are off by 7 kJ/mol (42%), which missed. In that order CCSD(T), which lacks that Ti case, is off by 6%, 16%, elevenfold, eightfold and 21%. Four more cases have no calculated rate. Nearly all the rates are of silanes and germanes, and none is of Mo, W, Ru, Rh or Ir, nor of an exchange between centres, a silylation, an addition to an oxo or a transfer of O.", "In 47 random cases with a rate, most of them small, a separate search from other random starts gave one over ten times higher in 1 (2%), by 300,000 times, and over ten times lower in 2.", "DFT refines only the potential's lowest saddle for a stage, unless that fails. "], "molecules": {"RhCl(PF3)2": {"spin": "singlet", "reacting_bonds": ["Rh–Cl 2.26 Å, order 0.86"], "charges_e": ["Rh +0.13"], "dipole_D": 2.99, "symmetry_number": 1}, "Zn(C2H5)2": {"spin": "singlet", "reacting_bonds": ["Zn–C 1.96 Å, order 0.97"], "charges_e": ["Zn +0.48"], "dipole_D": 0.13, "symmetry_number": 2}, "Rh(C2H5)(PF3)2": {"spin": "singlet", "reacting_bonds": ["Rh–C 2.06 Å, order 0.81"], "charges_e": ["Rh +0.04"], "dipole_D": 3.34, "symmetry_number": 1}, "Zn(C2H5)Cl": {"spin": "singlet", "reacting_bonds": ["Zn–Cl 2.11 Å, order 1.02"], "charges_e": ["Zn +0.50"], "dipole_D": 2.61, "symmetry_number": 1}}, "reaction_enthalpy_at_298_K_kJ_mol": {"ωB97M-V": -98.0, "PW6B95-D3(BJ)": -98.8, "PBE0-D3(BJ)": -97.8, "r²SCAN-D4": -94.5, "range": "4.3 kJ/mol, 4% of their mean size", "signs": "agree"}, "of_which_zero_point_kJ_mol": -0.8, "reaction_entropy_at_298_K_J_mol_K": -18.6, "ωB97M-V_reaction_free_energy_at_1_bar_kJ_mol": {"100 °C": -91.3, "200 °C": -89.9, "300 °C": -88.4, "400 °C": -87.1}, "paths": [{"whole_spin": "singlet", "tries": 208, "path": "The lowest found. A lower one may exist.", "stages": [{"saddle_between": "the reactants' complex and the products' complex, by descents on the potential, whose saddle is like this one", "imaginary_mode_cm-1": "36i", "enthalpy_over_the_free_reactants_at_298_K_kJ_mol": {"ωB97M-V": -73.3, "PW6B95-D3(BJ)": -71.0, "PBE0-D3(BJ)": -70.8, "r²SCAN-D4": -73.4, "range": "2.6 kJ/mol, 4% of their mean size", "signs": "agree"}, "of_which_zero_point_kJ_mol": 3.2, "entropy_at_298_K_J_mol_K": -214.6, "parting": ["Rh–Cl 2.35 Å, order 0.66", "Zn–C 1.98 Å, order 0.94"], "forming": ["Rh–C 3.39 Å, order 0.00", "Zn–Cl 2.66 Å, order 0.20"], "other_bonds_between_the_two": ["Rh–C 2.53 Å, order 0.24", "Rh–H 1.96 Å, order 0.17"], "charge_on_the_first_reactants_atoms_e": 0.07, "structure_Å": "Rh 0.00 0.00 0.00; Cl 2.06 -0.65 0.92; F -2.99 -0.52 -1.04; P -1.96 0.58 -0.63; F -2.09 1.50 -1.87; F -2.85 1.37 0.36; F -0.40 -2.57 1.76; P -0.74 -1.06 1.67; F -2.28 -1.16 1.89; F -0.33 -0.61 3.09; Zn 2.22 -1.86 -1.45; C 1.99 -3.75 -0.99; H 0.90 -3.95 -0.95; H 2.36 -4.37 -1.83; C 2.64 -4.20 0.32; H 3.74 -4.06 0.30; H 2.46 -5.27 0.54; H 2.27 -3.62 1.18; C 2.34 -0.14 -2.45; H 2.11 -0.32 -3.51; H 3.37 0.24 -2.42; C 1.39 0.93 -1.90; H 0.34 0.52 -1.86; H 1.24 1.81 -2.55; H 1.73 1.33 -0.93"}], "lowest_complexes_found": [{"what": "the products' complex", "enthalpy_over_the_free_reactants_at_298_K_kJ_mol": {"ωB97M-V": -166.2, "PW6B95-D3(BJ)": -169.4, "PBE0-D3(BJ)": -168.0, "r²SCAN-D4": -173.5, "range": "7.3 kJ/mol, 4% of their mean size", "signs": "agree"}, "entropy_at_298_K_J_mol_K": -179.8, "parting": ["Rh–Cl 2.44 Å, order 0.50", "Zn–C 2.89 Å, order 0.08"], "forming": ["Rh–C 2.10 Å, order 0.84", "Zn–Cl 2.31 Å, order 0.61"], "other_bonds_between_the_two": ["Rh–Zn 2.47 Å, order 0.33"], "charge_on_the_first_reactants_atoms_e": -0.1}, {"what": "the reactants' complex", "enthalpy_over_the_free_reactants_at_298_K_kJ_mol": {"ωB97M-V": -88.2, "PW6B95-D3(BJ)": -82.5, "PBE0-D3(BJ)": -86.7, "r²SCAN-D4": -89.8, "range": "7.3 kJ/mol, 8% of their mean size", "signs": "agree"}, "entropy_at_298_K_J_mol_K": -198.4, "parting": ["Rh–Cl 2.33 Å, order 0.66", "Zn–C 1.98 Å, order 0.91"], "forming": ["Rh–C 3.58 Å, order 0.00", "Zn–Cl 2.61 Å, order 0.24"], "other_bonds_between_the_two": ["Rh–C 2.45 Å, order 0.25", "Rh–H 2.06 Å, order 0.16", "Rh–H 2.05 Å, order 0.16"], "charge_on_the_first_reactants_atoms_e": 0.04}]}], "rates": {"°C": [100, 200, 300, 400], "log10_rate_constant_cm3_per_molecule_and_s": {"ωB97M-V": [-9.6, -9.8, -10.7, -11.6], "PW6B95-D3(BJ)": [-9.6, -9.9, -10.9, -11.8], "PBE0-D3(BJ)": [-9.6, -10.0, -11.0, -11.8], "r²SCAN-D4": [-9.6, -9.8, -10.7, -11.6], "range": [0.0, 0.2, 0.3, 0.2]}, "ωB97M-V_log10_chance_per_collision": [0.0, -0.2, -1.2, -2.1], "ωB97M-V_limited_at_300_°C_by": "a saddle", "ωB97M-V_tunnelling_factor_at_the_highest_saddle": [1.0, 1.0, 1.0, 1.0]}, "doubts": ["Some of these results are doubtful; see the notes after them."], "notes_on_the_results": {"doubts": ["Its highest saddle lies below the free reactants in electronic energy, where transition-state theory overstates the rate. No barrier was sought on the way into the complex before it."]}, "run_times": ["search over shapes, conformers and spins, with the learned potential OrbMol-v2, 4 runs (9 to 16 atoms): 19 to 56 s each on 4 vCPUs (AMD EPYC, Intel Xeon).", "ωB97X-D3(BJ) relaxations and vibrations, and single points in four functionals, in PySCF, 2 runs (10 to 16 atoms): 1,614 to 1,721 s each on 16 vCPUs (AMD EPYC).", "ωB97X-D3(BJ) relaxations and vibrations, and single points in four functionals, in PySCF (15 atoms): 303 s on 8 vCPUs (AMD EPYC).", "ωB97X-D3(BJ) relaxations and vibrations, and single points in four functionals, in PySCF (9 atoms): 205 s on 4 vCPUs (AMD EPYC).", "search for a reaction's path, with the learned potential OrbMol-v2, 2 runs (25 atoms): 1,386 to 2,031 s each on 16 vCPUs (AMD EPYC).", "ωB97X-D3(BJ) saddle search and vibrations, and single points in four functionals, in PySCF (25 atoms): 4,393 s on 32 vCPUs (Intel Xeon).", "ωB97X-D3(BJ) relaxation of a complex, its vibrations, and single points in four functionals, in PySCF, 2 runs (25 atoms): 4,746 to 5,534 s each on 32 vCPUs (AMD EPYC, Intel Xeon)."]}